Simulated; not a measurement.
{"material": "Pnma Sb₂Se₃(100) on P4/nmm LaOF(100)", "family": "junctions of semiconductors and insulators", "design": {"substrate": "LaOF", "film": "Sb2Se3", "fit": 1}, "method": "One abrupt interface between two stoichiometric slabs in vacuum, at 0 K, with the film strained to the substrate. Each crystal was relaxed beforehand in r²SCAN+rVV10 in VASP. The learned potential PET-MAD ranked its faces and endings, and with D3 chose the arrangement, and but for a ferromagnet set the film's thinning and inner displacements and each slab's far face, which DFT holds as they are. r²SCAN+rVV10 in our DFT code (PAW, 480 eV, dipole correction) relaxed up to 6 Å on each side of the interface, and the same atoms of each slab alone, for up to three pairs of endings. The values are those of the pair with the highest work of separation less what its two cuts cost in the potential. Band edges are those of the unstrained bulk crystals in HSE06, plus any spin–orbit shift from r²SCAN in VASP, lined up by the atoms' potentials in each slab's middle, and followed to the interface along any field there.", "check_against_measurements": {"summary": "The valence offsets were compared with published measurements on 103 pairs, whatever face was measured, and the conduction offsets on 40, many of them derived from measured gaps. They were 0.91 and 0.93 eV off (root mean square). Half of the valence offsets were within 0.38 eV, but 19 missed by over 1 eV, and the worst by 3.9 eV. Sorted afterwards, those with a face that is said to be made neutral by a partly filled plane, or with a warning of a field, did no better than predicting no change, and those with a gap of over 6 eV were about 1.2 eV off. The work and the dipole are unchecked. About a fifth of the library was added after this comparison: most of its magnets, ordered alloys and semimetals, every crystal of over 24 atoms, and those with Pr, Nd or a noble gas.", "properties": {"valence offset": {"bar": "missed, with a mean error in a change of 0.92 eV, against a bar of 0.35 and 1.76 for predicting no change", "least_change_taken_as_resolved": "0.95 eV"}, "conduction offset": {"bar": "missed, with a mean error in a change of 0.70 eV, against a bar of 0.35 and 1.42 for predicting no change", "least_change_taken_as_resolved": "0.95 eV"}}}, "warnings": ["Nothing tests whether the two crystals would react, or whether this interface could be grown. Other faces, endings or oxygen contents can give very different values."], "substrate": {"formula": "LaOF", "space_group": "P4/nmm", "lattice_lengths_A": [4.059, 4.059, 5.797], "face": "(100)", "cells_in_the_ending": 1, "outer_planes_before_relaxing": "LaOF, LaOF at 2.0 Å", "hse06_gap_eV": 6.39, "spin_orbit_coupling_included": true, "bare_ionisation_energy_eV": 5.82, "bare_electron_affinity_eV": -0.57}, "film": {"formula": "Sb2Se3", "space_group": "Pnma", "lattice_lengths_A": [11.993, 3.991, 11.636], "face": "(100)", "cells_in_the_ending": 1, "outer_planes_before_relaxing": "Se, SbSe at 0.9 Å, SbSe at 2.0 Å, SbSe at 3.0 Å", "hse06_gap_eV": 1.34, "spin_orbit_coupling_included": true, "bare_ionisation_energy_eV": 5.5, "bare_electron_affinity_eV": 4.16}, "fit": "1 cell of Sb₂Se₃(100) on 2 of LaOF(100), with [010] along [010], in 47.1 Å² and 94 atoms; the film is strained by +1.7% and −0.4% in the plane and −0.4% along its normal", "values": {"valence_offset_eV": 2.08, "conduction_offset_eV": -2.98, "work_of_separation_J_per_m2": 0.45, "shortest_distance_across_A": 2.28, "interface_dipole_eV": 1.76, "alignment": "straddling (type I), with the lower conduction edge in Sb₂Se₃ and the higher valence edge in Sb₂Se₃"}, "standard_errors": {}, "definitions": {"valence_offset_eV": "The film's valence edge less the substrate's.", "conduction_offset_eV": "The film's conduction edge less the substrate's.", "work_of_separation_J_per_m2": "The energy to part the interface into two relaxed slabs, with the film still strained.", "shortest_distance_across_A": "The shortest distance between an atom of the substrate and one of the film.", "interface_dipole_eV": "How far joining raises the film's levels against the substrate's, from where a common vacuum level puts them."}, "search": ["the learned potential PET-MAD, with D3's dispersion, relaxed 32 placings, and has a work of separation of 0.50 J/m² for this one", "LaOF ends, before relaxing and in one cell of its face, in LaOF, LaOF at 2.0 Å", "Sb₂Se₃ ends, before relaxing and in one cell of its face, in Se, SbSe at 0.9 Å, SbSe at 2.0 Å, SbSe at 3.0 Å"], "other_endings": [], "bonding": "shortest distance across 2.28 Å (Sb–O, the film's atom first); contacts within 1.17 times their covalent radii and 0.7 Å of both atoms' shortest: Sb–O 2.1 per nm² at 2.28 Å, Se–La 8.5 per nm² at 3.29–3.74 Å", "structure": {"cell_A": [[4.059, 0.0, 0.0], [0.0, 11.594, 0.0], [0.0, 0.0, 56.0]], "symbols": "La O F La O F La O F La O F La O F La O F La O F La O F La O F La O F La O F La O F La O F La O F La O F La O F La O F La O F Se Sb Se Se Sb Sb Se Se Sb Se Se Sb Se Se Sb Sb Se Se Sb Se Se Sb Se Se Sb Sb Se Se Sb Se Se Sb Se Se Sb Sb Se Se Sb Se", "substrate_atoms": 54, "positions_from_the_learned_potential_A": [[2.03, 1.3, 7.53], [0.0, 0.12, 7.44], [0.01, 2.89, 7.51], [4.06, 4.57, 9.37], [2.03, 0.05, 9.44], [2.03, 2.91, 9.46], [2.03, 1.25, 11.53], [4.06, 11.59, 11.49], [0.0, 2.9, 11.49], [0.0, 4.54, 13.53], [2.03, 0.0, 13.53], [2.03, 2.9, 13.53], [2.03, 1.25, 15.56], [0.0, 0.0, 15.56], [0.0, 2.9, 15.56], [0.0, 4.54, 17.59], [2.03, 0.0, 17.59], [2.03, 2.9, 17.59], [2.03, 1.24, 19.61], [0.0, 11.57, 19.65], [4.06, 2.86, 19.6], [0.0, 4.56, 21.69], [2.03, 0.05, 21.73], [2.03, 2.88, 21.64], [2.03, 1.34, 23.6], [4.06, 0.08, 23.81], [4.06, 2.8, 23.55], [2.03, 7.09, 7.53], [0.0, 5.92, 7.44], [0.01, 8.69, 7.51], [4.06, 10.37, 9.37], [2.03, 5.85, 9.44], [2.03, 8.71, 9.46], [2.03, 7.05, 11.53], [4.06, 5.79, 11.49], [0.0, 8.7, 11.49], [0.0, 10.34, 13.53], [2.03, 5.8, 13.53], [2.03, 8.7, 13.53], [2.03, 7.05, 15.56], [0.0, 5.8, 15.56], [0.0, 8.7, 15.56], [0.0, 10.34, 17.59], [2.03, 5.8, 17.59], [2.03, 8.7, 17.59], [2.03, 7.05, 19.61], [0.0, 5.8, 19.6], [0.0, 8.71, 19.62], [0.0, 10.32, 21.74], [2.03, 5.82, 21.61], [2.03, 8.72, 21.6], [2.03, 7.0, 23.6], [4.06, 5.82, 23.57], [0.0, 8.54, 23.37], [0.03, 3.98, 48.56], [2.06, 5.66, 47.72], [2.06, 0.96, 47.73], [0.03, 7.74, 46.59], [0.03, 2.16, 46.48], [2.06, 9.92, 45.62], [2.07, 4.72, 45.33], [0.03, 11.36, 44.52], [0.02, 6.61, 44.27], [2.06, 8.41, 43.45], [0.03, 2.62, 42.5], [2.05, 0.84, 41.73], [2.05, 5.55, 41.51], [0.03, 10.5, 40.64], [0.03, 4.22, 40.35], [2.06, 8.21, 39.64], [2.06, 1.9, 39.36], [0.03, 6.86, 38.48], [0.03, 11.57, 38.27], [2.06, 9.8, 37.49], [0.03, 4.0, 36.53], [2.06, 5.77, 35.76], [2.06, 1.08, 35.55], [0.03, 7.71, 34.65], [0.03, 2.4, 34.37], [2.06, 10.0, 33.66], [2.06, 4.72, 33.38], [0.03, 11.35, 32.51], [0.03, 6.64, 32.29], [2.06, 8.41, 31.5], [4.06, 2.54, 30.49], [2.01, 0.68, 29.64], [2.03, 5.47, 29.52], [0.0, 10.42, 28.75], [4.06, 3.99, 28.34], [2.03, 7.86, 27.99], [2.03, 1.96, 27.31], [4.06, 6.8, 26.57], [4.06, 11.3, 26.19], [2.03, 9.66, 25.64]], "relaxed_positions_A": [[2.03, 1.3, 7.53], [0.0, 0.12, 7.44], [0.01, 2.89, 7.51], [4.06, 4.57, 9.37], [2.03, 0.05, 9.44], [2.03, 2.91, 9.46], [2.03, 1.25, 11.53], [4.06, 11.59, 11.49], [0.0, 2.9, 11.49], [0.0, 4.54, 13.53], [2.03, 0.0, 13.53], [2.03, 2.9, 13.53], [2.03, 1.25, 15.56], [0.0, 0.0, 15.56], [0.0, 2.9, 15.56], [0.0, 4.54, 17.59], [2.03, 0.0, 17.59], [2.03, 2.9, 17.59], [2.03, 1.25, 19.61], [-0.0, 11.58, 19.67], [4.06, 2.86, 19.59], [-0.0, 4.57, 21.67], [2.03, 0.06, 21.77], [2.03, 2.89, 21.62], [2.03, 1.39, 23.58], [4.06, 0.11, 23.9], [4.06, 2.81, 23.52], [2.03, 7.09, 7.53], [0.0, 5.92, 7.44], [0.01, 8.69, 7.51], [4.06, 10.37, 9.37], [2.03, 5.85, 9.44], [2.03, 8.71, 9.46], [2.03, 7.05, 11.53], [4.06, 5.79, 11.49], [0.0, 8.7, 11.49], [0.0, 10.34, 13.53], [2.03, 5.8, 13.53], [2.03, 8.7, 13.53], [2.03, 7.05, 15.56], [0.0, 5.8, 15.56], [0.0, 8.7, 15.56], [0.0, 10.34, 17.59], [2.03, 5.8, 17.59], [2.03, 8.7, 17.59], [2.03, 7.07, 19.6], [-0.0, 5.82, 19.59], [0.0, 8.73, 19.63], [0.0, 10.32, 21.74], [2.03, 5.82, 21.61], [2.03, 8.75, 21.58], [2.03, 7.0, 23.58], [4.06, 5.83, 23.56], [0.0, 8.55, 23.35], [0.03, 3.96, 48.55], [2.06, 5.64, 47.71], [2.06, 0.94, 47.72], [0.03, 7.72, 46.59], [0.03, 2.14, 46.47], [2.05, 9.9, 45.61], [2.07, 4.7, 45.32], [0.03, 11.34, 44.51], [0.02, 6.59, 44.26], [2.06, 8.39, 43.45], [0.03, 2.6, 42.49], [2.05, 0.82, 41.72], [2.05, 5.53, 41.5], [0.03, 10.48, 40.63], [0.02, 4.2, 40.34], [2.06, 8.19, 39.63], [2.06, 1.88, 39.35], [0.03, 6.84, 38.47], [0.03, 11.55, 38.26], [2.06, 9.78, 37.48], [0.03, 3.98, 36.52], [2.06, 5.75, 35.75], [2.06, 1.06, 35.54], [0.03, 7.69, 34.64], [0.03, 2.38, 34.36], [2.06, 9.98, 33.65], [2.06, 4.7, 33.37], [0.03, 11.34, 32.5], [0.03, 6.62, 32.28], [2.06, 8.39, 31.49], [4.06, 2.51, 30.51], [2.01, 0.64, 29.6], [2.03, 5.47, 29.55], [0.0, 10.37, 28.77], [4.06, 3.98, 28.37], [2.03, 7.88, 27.98], [2.03, 1.94, 27.28], [4.06, 6.79, 26.57], [4.06, 11.27, 26.13], [2.03, 9.6, 25.61]], "largest_force_eV_per_A": 0.046}, "run_times": ["structure search with the learned potential PET-MAD and D3 (94 atoms): 177 s on 16 vCPUs (AMD EPYC).", "r²SCAN+rVV10 potentials and edges of a bulk crystal in our DFT code, 2 runs (6 to 20 atoms): 4 to 27 s each on 16 vCPUs (AMD EPYC).", "HSE06 band edges of a bulk crystal in our DFT code, 2 runs (6 to 20 atoms): 8 to 43 s each on 16 vCPUs (AMD EPYC).", "r²SCAN+rVV10 relaxation of a slab in our DFT code, 3 runs (40 to 94 atoms): 59 to 432 s each on 16 vCPUs (Intel Xeon).", "r²SCAN+rVV10 single point of a slab in our DFT code, 3 runs (40 to 94 atoms): 27 to 100 s each on 16 vCPUs (AMD EPYC, Intel Xeon)."]}